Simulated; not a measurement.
{"reaction": "In(CH3O)2F + CH3OH → In(CH3O)3 + HF", "what": "Protolysis in the gas: the CH3O of CH3OH takes the place of F on In, and that leaves with its H.", "about": "One reaction of two uncharged molecules in the gas. The first is a precursor for atomic layer or chemical vapour deposition, a fragment of one or the product of its earlier exchanges, and the other a co-reactant, etchant, by-product or radical that it may meet. Such reactions run where doses overlap, and are only analogues of those on a surface. The reaction was listed by rule, so the same pair may react faster in another way, and its molecules may never have been made. Each is taken as a monomer, though some, such as BH3 and many of Al's, dimerise. Formulas show which atoms are joined, and no multiple bonds.", "method": {"program": "PySCF 2.15.1, in Gaussian basis sets with density fitting. Elements beyond Kr have scalar-relativistic core potentials, and lighter ones no relativity.", "search": "The learned potential OrbMol-v2 searched each molecule's shapes, conformers and spins. It sought the path from random guesses with the bonds half made, and by drawing the free molecules together, and followed each saddle down on both sides. Isomers of one complex are taken to interconvert freely.", "structures": "The lowest few forms of each molecule and the lowest path's saddles were relaxed in ωB97X-D3(BJ), in def2-TZVP with def2-SVP on C and H. So were that path's intermediates, and the reactants' complex and the deepest one where the potential binds them by over 34 kJ/mol, in one whole spin. That functional also gave the harmonic vibrations (by finite differences), the dipoles, the Mayer bond orders and the Hirshfeld charges, whose free atoms are spherical, spin-restricted Hartree–Fock ones.", "energies": "Single points on those structures in def2-TZVPD, with no counterpoise correction. ωB97M-V is the main method, and each molecule has the spin that is lowest in it. Open shells are unrestricted, and so is a singlet saddle, pair's complex or molecule with a partly filled d shell, where ωB97X-D3(BJ) finds that lower. Those states were tested for stability only in that functional, from which the others start. The d⁰ molecules of Cr, Ru and Os were tested too, unless a doubt says otherwise, but are taken as open shells only where all four functionals prefer that by 8 kJ/mol or more, since exact exchange favours it. Other singlet molecules are restricted and untested. r²SCAN has no exact exchange, and usually puts barriers too low. Spin–orbit coupling is left out, but for the levels of free O, OH and halogen atoms, which are from separate first-order PBE0 runs in our DFT code.", "CCSD(T)": "On restricted Hartree–Fock orbitals with a frozen core, in def2-TZVPP, plus MP2's change on going to def2-QZVPP. It isn't extrapolated to a complete basis. Transition metals' outer s and p shells, and the d shells of Ga to Br and In to I, are correlated in these valence bases with no counterpoise correction, which overbinds their saddles and complexes (by up to 26 kJ/mol, or 39%, in a few tests in MP2).", "thermal_terms": "Ideal gases at 1 bar, of rigid rotors with unscaled harmonic vibrations, each in one conformer. The entropy of modes under about 100 cm⁻¹ is damped by Grimme's formula. All the methods share these terms.", "rates": "Transition-state theory from the free reactants over each saddle, with Eckart's tunnelling. That is in series with their meeting, as hard spheres 5 Å across, and with the products' parting, by detailed balance with such a meeting (or for a single product, with its falling apart at kT/h). They're forward rates, in the limit of high pressure, with any complex in a steady state. An error of 10 kJ/mol changes one eightfold at 300 °C. The shared entropies' error can be tenfold too, and isn't in the spread."}, "known_errors": ["Against measurements on small molecules, ωB97M-V missed three of our five marks. Its reaction enthalpies are off by 7 kJ/mol on average (8%) in 27 cases with no transition metal, which passed, and by 20 (24%) in 14 with one, which missed. Its 16 rates of abstraction are off threefold on average, which passed. Its 12 other rates are off twentyfold, and their changes between like cases by 106%, which missed. The worst are its only two of transition metals: Ti(NMe2)4 with NH3 is ten million times too slow, for no known reason, and Fe(CO)4 with H2, which changes spin, 20,000 times too fast. Its 20 activation energies are off by 7 kJ/mol (42%), which missed. In that order CCSD(T), which lacks that Ti case, is off by 6%, 16%, elevenfold, eightfold and 21%. Four more cases have no calculated rate. Nearly all the rates are of silanes and germanes, and none is of Mo, W, Ru, Rh or Ir, nor of an exchange between centres, a silylation, an addition to an oxo or a transfer of O.", "In 47 random cases with a rate, most of them small, a separate search from other random starts gave one over ten times higher in 1 (2%), by 300,000 times, and over ten times lower in 2.", "DFT refines only the potential's lowest saddle for a stage, unless that fails. "], "molecules": {"In(CH3O)2F": {"spin": "singlet", "reacting_bonds": ["In–F 1.96 Å, order 0.82"], "charges_e": ["In +0.86"], "dipole_D": 0.17, "symmetry_number": 2}, "CH3OH": {"spin": "singlet", "reacting_bonds": ["H–O 0.96 Å, order 0.98"], "dipole_D": 1.78, "symmetry_number": 1}, "In(CH3O)3": {"spin": "singlet", "reacting_bonds": ["In–O 1.97 Å, order 0.96"], "charges_e": ["In +0.81"], "dipole_D": 0.01, "symmetry_number": 3}, "HF": {"spin": "singlet", "reacting_bonds": ["H–F 0.93 Å, order 0.97"], "dipole_D": 1.9, "symmetry_number": 1}}, "reaction_enthalpy_at_298_K_kJ_mol": {"ωB97M-V": 37.5, "PW6B95-D3(BJ)": 38.6, "PBE0-D3(BJ)": 36.1, "r²SCAN-D4": 39.2, "CCSD(T)": 28.8, "range": "10.4 kJ/mol, 29% of their mean size", "signs": "agree"}, "of_which_zero_point_kJ_mol": -7.1, "reaction_entropy_at_298_K_J_mol_K": -21.2, "ωB97M-V_reaction_free_energy_at_1_bar_kJ_mol": {"100 °C": 46.0, "200 °C": 48.8, "300 °C": 51.5, "400 °C": 54.3}, "paths": [{"whole_spin": "singlet", "tries": 76, "path": "The lowest found. A lower one may exist.", "stages": [{"no_barrier": "On the potential the free products can fall together into the reactants' complex with no barrier. ωB97X-D3(BJ) single points at 22 places on that approach, from +2 to -138 kJ/mol over those molecules in their lowest spins, show none over 4 kJ/mol, though one between two of them wouldn't show, and that functional and basis tend to bind more than ωB97M-V does."}], "lowest_complexes_found": [{"what": "the reactants' complex", "enthalpy_over_the_free_reactants_at_298_K_kJ_mol": {"ωB97M-V": -84.8, "PW6B95-D3(BJ)": -77.2, "PBE0-D3(BJ)": -78.4, "r²SCAN-D4": -82.8, "range": "7.6 kJ/mol, 9% of their mean size", "signs": "agree"}, "entropy_at_298_K_J_mol_K": -146.1, "parting": ["In–F 1.99 Å, order 0.74", "H–O 0.97 Å, order 0.92"], "forming": ["In–O 2.27 Å, order 0.33", "H–F 2.20 Å, order 0.04"], "charge_on_the_first_reactants_atoms_e": -0.21}]}], "rates": {"no_saddle": "The methods enter only by the reaction's free energy, so their agreement says nothing of the rate's error.", "°C": [100, 200, 300, 400], "log10_rate_constant_cm3_per_molecule_and_s": {"ωB97M-V": [-15.7, -14.6, -13.9, -13.4], "PW6B95-D3(BJ)": [-15.9, -14.7, -14.0, -13.5], "PBE0-D3(BJ)": [-15.5, -14.5, -13.8, -13.3], "r²SCAN-D4": [-16.0, -14.8, -14.0, -13.5], "CCSD(T)": [-14.5, -13.7, -13.1, -12.7], "range": [1.5, 1.1, 0.9, 0.8]}, "ωB97M-V_log10_chance_per_collision": [-6.3, -5.3, -4.6, -4.1], "ωB97M-V_limited_at_300_°C_by": "the products' parting, so this is only a ceiling, and the need to line up can make the real rate far lower"}, "run_times": ["search over shapes, conformers and spins, with the learned potential OrbMol-v2, 4 runs (2 to 16 atoms): 12 to 46 s each on 4 vCPUs (AMD EPYC).", "ωB97X-D3(BJ) relaxations and vibrations, and single points in four functionals, in PySCF, 2 runs (12 to 16 atoms): 634 to 753 s each on 8 vCPUs (AMD EPYC).", "ωB97X-D3(BJ) relaxations and vibrations, and single points in four functionals, in PySCF, 2 runs (2 to 6 atoms): 10 to 31 s each on 4 vCPUs (AMD EPYC).", "search for a reaction's path, with the learned potential OrbMol-v2 (18 atoms): 319 s on 16 vCPUs (Intel Xeon).", "ωB97X-D3(BJ) single points along a path, in PySCF (18 atoms): 458 s on 8 vCPUs (Intel Xeon).", "ωB97X-D3(BJ) relaxation of a complex, its vibrations, and single points in four functionals, in PySCF (18 atoms): 1,419 s on 8 vCPUs (AMD EPYC).", "CCSD(T) in a triple-zeta basis, and MP2 in that and a quadruple-zeta one, in PySCF, 2 runs (12 to 16 atoms): 979 to 2,123 s each on 16 vCPUs (AMD EPYC, Intel Xeon).", "CCSD(T) in a triple-zeta basis, and MP2 in that and a quadruple-zeta one, in PySCF, 2 runs (2 to 6 atoms): 4 to 21 s each on 4 vCPUs (AMD EPYC)."]}